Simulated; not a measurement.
{"series": "Paramagnetic pairs with P on a site of Si in zircon, ZrSiO₄, at the charge 0", "what_changes": "its partner (a small v is a vacancy)", "about": "These values are gathered from the members' own records, and the series may have further members that aren't given here. A pair of members is compared in the methods that have both. The methods disagree on it if two put it in opposite orders, each by more than any stated margin, and it's otherwise too close to tell if one is within that margin. Signs are counted likewise. A percentage is null where the mean size is within the margin. Agreement between methods doesn't show that they're right.", "quantities": [{"quantity": "the principal hyperfine coupling of ¹⁷O, for the shell and along the axis where it's largest in HSE06, in MHz", "methods_and_checks": ["These are calculated by DFT in VASP, in HSE06, a dielectric-dependent PBE0, r²SCAN and PBEsol, all at HSE06's static structure, with no spin–orbit coupling. Even in the hybrids, a small isotropic part can be off by tens of per cent or more for that reason, as each record's tests on radicals show. Each cell has one k-point. For the same spin density a coupling goes as 1/S. Against measured couplings, HSE06's median error in size was 7% for nuclei other than transition-metal guests' own, which passed our check, and 39% for those, which missed it: d³ and d⁵ ions were too small, and the d⁷ and d⁸ ions of Co, Ni and Cu too large."], "members": [{"member": "v_O, S = 1/2", "note": "a small coupling of Zr is rough; the PAW file's error in its metal's a is large", "HSE06": -35.3, "DD-PBE0": -35.5, "r²SCAN": -38.2, "PBEsol": -35.1}, {"member": "v_Si, S = 1/2", "note": "a small coupling of Zr is rough", "HSE06": -217.0, "DD-PBE0": -217.0, "r²SCAN": -237.0, "PBEsol": -179.0}, {"member": "v_Zr, S = 1/2", "note": "a small coupling of Zr is rough; never the lowest charge", "HSE06": -303.0, "DD-PBE0": -305.0, "r²SCAN": -335.0, "PBEsol": -206.0}], "agreement": {"margin": 1.0, "all methods": {"on_each_member's_sign": {"agree": 3, "disagree": 0}, "on_each_pair's_order": {"agree": 3, "disagree": 0}}, "DD-PBE0 against HSE06": {"on_each_member's_sign": {"agree": 3, "disagree": 0}, "on_each_pair's_order": {"agree": 3, "disagree": 0}, "mean_difference": -0.733, "mean_absolute_difference_as_percent_of_the_mean_size": 0.4, "mean_absolute_difference_in_changes_between_members_as_percent_of_their_mean_size": 0.7}, "r²SCAN against HSE06": {"on_each_member's_sign": {"agree": 3, "disagree": 0}, "on_each_pair's_order": {"agree": 3, "disagree": 0}, "mean_difference": -18.3, "mean_absolute_difference_as_percent_of_the_mean_size": 9.9, "mean_absolute_difference_in_changes_between_members_as_percent_of_their_mean_size": 10.9}, "PBEsol against HSE06": {"on_each_member's_sign": {"agree": 3, "disagree": 0}, "on_each_pair's_order": {"agree": 3, "disagree": 0}, "mean_difference": 45.1, "mean_absolute_difference_as_percent_of_the_mean_size": 24.3, "mean_absolute_difference_in_changes_between_members_as_percent_of_their_mean_size": 36.2}}}, {"quantity": "the principal hyperfine coupling of ²⁹Si, for the shell and along the axis where it's largest in HSE06, in MHz", "methods_and_checks": ["These are calculated by DFT in VASP, in HSE06, a dielectric-dependent PBE0, r²SCAN and PBEsol, all at HSE06's static structure, with no spin–orbit coupling. Even in the hybrids, a small isotropic part can be off by tens of per cent or more for that reason, as each record's tests on radicals show. Each cell has one k-point. For the same spin density a coupling goes as 1/S. Against measured couplings, HSE06's median error in size was 7% for nuclei other than transition-metal guests' own, which passed our check, and 39% for those, which missed it: d³ and d⁵ ions were too small, and the d⁷ and d⁸ ions of Co, Ni and Cu too large."], "members": [{"member": "v_O, S = 1/2", "note": "a small coupling of Zr is rough; the PAW file's error in its metal's a is large", "HSE06": -30.6, "DD-PBE0": -30.5, "r²SCAN": -32.4, "PBEsol": -34.3}, {"member": "v_Si, S = 1/2", "note": "a small coupling of Zr is rough", "HSE06": 0.73, "DD-PBE0": 0.73, "r²SCAN": 0.9, "PBEsol": 0.84}, {"member": "v_Zr, S = 1/2", "note": "a small coupling of Zr is rough; never the lowest charge", "HSE06": 34.4, "DD-PBE0": 34.2, "r²SCAN": 35.7, "PBEsol": 30.0}], "agreement": {"margin": 1.0, "all methods": {"on_each_member's_sign": {"agree": 2, "disagree": 0, "too_close_to_tell": 1}, "on_each_pair's_order": {"agree": 3, "disagree": 0}}, "DD-PBE0 against HSE06": {"on_each_member's_sign": {"agree": 2, "disagree": 0, "too_close_to_tell": 1}, "on_each_pair's_order": {"agree": 3, "disagree": 0}, "mean_difference": -0.0333, "mean_absolute_difference_as_percent_of_the_mean_size": 0.5, "mean_absolute_difference_in_changes_between_members_as_percent_of_their_mean_size": 0.5}, "r²SCAN against HSE06": {"on_each_member's_sign": {"agree": 2, "disagree": 0, "too_close_to_tell": 1}, "on_each_pair's_order": {"agree": 3, "disagree": 0}, "mean_difference": -0.11, "mean_absolute_difference_as_percent_of_the_mean_size": 5.0, "mean_absolute_difference_in_changes_between_members_as_percent_of_their_mean_size": 4.8}, "PBEsol against HSE06": {"on_each_member's_sign": {"agree": 2, "disagree": 0, "too_close_to_tell": 1}, "on_each_pair's_order": {"agree": 3, "disagree": 0}, "mean_difference": -2.66, "mean_absolute_difference_as_percent_of_the_mean_size": 12.5, "mean_absolute_difference_in_changes_between_members_as_percent_of_their_mean_size": 6.9}}}, {"quantity": "the principal hyperfine coupling of ⁹¹Zr, for the shell and along the axis where it's largest in HSE06, in MHz", "methods_and_checks": ["These are calculated by DFT in VASP, in HSE06, a dielectric-dependent PBE0, r²SCAN and PBEsol, all at HSE06's static structure, with no spin–orbit coupling. Even in the hybrids, a small isotropic part can be off by tens of per cent or more for that reason, as each record's tests on radicals show. Each cell has one k-point. For the same spin density a coupling goes as 1/S. Against measured couplings, HSE06's median error in size was 7% for nuclei other than transition-metal guests' own, which passed our check, and 39% for those, which missed it: d³ and d⁵ ions were too small, and the d⁷ and d⁸ ions of Co, Ni and Cu too large."], "members": [{"member": "v_O, S = 1/2", "note": "a small coupling of Zr is rough; the PAW file's error in its metal's a is large", "HSE06": 71.1, "DD-PBE0": 81.3, "r²SCAN": 58.2, "PBEsol": 39.9}, {"member": "v_Si, S = 1/2", "note": "a small coupling of Zr is rough", "HSE06": 5.47, "DD-PBE0": 5.58, "r²SCAN": 5.13, "PBEsol": 5.42}, {"member": "v_Zr, S = 1/2", "note": "a small coupling of Zr is rough; never the lowest charge", "HSE06": 8.06, "DD-PBE0": 7.97, "r²SCAN": 7.97, "PBEsol": 8.29}], "agreement": {"margin": 1.0, "all methods": {"on_each_member's_sign": {"agree": 3, "disagree": 0}, "on_each_pair's_order": {"agree": 3, "disagree": 0}}, "DD-PBE0 against HSE06": {"on_each_member's_sign": {"agree": 3, "disagree": 0}, "on_each_pair's_order": {"agree": 3, "disagree": 0}, "mean_difference": 3.41, "mean_absolute_difference_as_percent_of_the_mean_size": 12.3, "mean_absolute_difference_in_changes_between_members_as_percent_of_their_mean_size": 15.7}, "r²SCAN against HSE06": {"on_each_member's_sign": {"agree": 3, "disagree": 0}, "on_each_pair's_order": {"agree": 3, "disagree": 0}, "mean_difference": -4.44, "mean_absolute_difference_as_percent_of_the_mean_size": 15.8, "mean_absolute_difference_in_changes_between_members_as_percent_of_their_mean_size": 19.5}, "PBEsol against HSE06": {"on_each_member's_sign": {"agree": 3, "disagree": 0}, "on_each_pair's_order": {"agree": 3, "disagree": 0}, "mean_difference": -10.3, "mean_absolute_difference_as_percent_of_the_mean_size": 37.2, "mean_absolute_difference_in_changes_between_members_as_percent_of_their_mean_size": 47.9}}}]}